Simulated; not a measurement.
{"formula": "Sc5SiO5", "space_group": "C2/m", "property": "pair of antisites", "of": {"defect": "Sc and Si on each other's sites", "charge": 0}, "method": {"name": "r²SCAN supercell, relaxed in a fixed cell", "program": "dft", "known_error": "It wasn't checked against measurement; in seven tests a larger cell changed it by up to 0.34 eV, and may change it by more where the two atoms aren't neighbours or leave their sites."}, "notes": ["An element's sites are numbered in the order in which the structure lists them."], "caution": "The crystal's structure or ground state is in some doubt; see the notes after the results.", "values": {"energy_to_exchange_two_nearby_atoms_eV": null}, "structure": {"cell": {"a": 11.006, "b": 4.728, "c": 6.757, "beta": 116.22}, "sites": [["Sc", "2a", 0, 0, 0], ["Sc", "4i", 0.2799, 0, 0.6656], ["Sc", "4i", 0.3526, 0, 0.2025], ["Si", "2b", 0, 0.5, 0], ["O", "2d", 0, 0.5, 0.5], ["O", "4i", 0.1722, 0, 0.8433], ["O", "4i", 0.2025, 0, 0.3225]], "relaxed_in": "r²SCAN", "starting_structure": "a guess, made by putting other elements into a known structure and scaling its cell"}, "ground_state": {"method": "r²SCAN", "program": "dft", "energy_above_hull_meV_per_atom": 429, "magnetic_order": "none"}, "notes_on_the_results": {"notes": ["Its energy isn't settled. It moves atoms over 5.1 Å away by up to 2.7 Å, so the whole supercell is changing its structure. The crystal itself has a lower form, into which the defect lets it relax. With both atoms back on their own sites, the supercell of 66 atoms relaxes to 157 meV per atom under the crystal, or 10.35 eV in all. There Sc has moved furthest, by 3.82 Å, and to within 0.1 Å the space group is P1. A pair that lies 0.44 eV above the cheapest fails a check. It moves atoms over 5.0 Å away by up to 1.2 Å, so the whole supercell is changing its structure. The crystal itself has a lower form, into which the defect lets it relax. With both atoms back on their own sites, the supercell of 66 atoms relaxes to 36 meV per atom under the crystal, or 2.38 eV in all. There Sc has moved furthest, by 2.10 Å, and to within 0.1 Å the space group is C2. In a supercell of 66 atoms that repeats every 9.7 Å, the calculation gave 2.23 eV for the exchange of Sc2–Si (4.80 Å). The swap is set against the supercell relaxed without it, which lies 10.35 eV under the undistorted crystal. The cell's net moment changed by 0.97 μB. A lone swap's energy in this crystal may be very different, so nothing here counts as a value. A learned potential (PET-OMat) finds the crystal itself ready to distort, as DFT does, so DFT started from the undistorted crystal. Other minima weren't looked for, and one may be lower.", "The remaining notes are on the crystal's structure and ground state.", "The crystal's relaxation moved far from the starting structure."]}, "run_times": {"this_property": ["The learned potential PET-OMat, relaxations of a supercell with an antisite pair, 2 runs (66 atoms): 60 s (3 defect positions) and 1.9 min (4 defect positions) on 16 vCPUs (AMD EPYC).", "r²SCAN relaxation in a fixed cell, 12 runs (66 atoms, 18 k-points): from 3.3 min (4 steps) to 66 min (59 steps) on 16 vCPUs, summing to 4.8 h.", "r²SCAN single point, 14 runs: from 49 s (11 atoms, 960 k-points) to 24 min (66 atoms, 18 k-points, spin-polarised) on 16 vCPUs, summing to 1.9 h.", "r²SCAN single point (11 atoms, 108 k-points): 11 s on 4 vCPUs (Intel Xeon).", "r²SCAN single point, 4 runs (66 atoms, spin-polarised): from 10 min (18 k-points) to 37 min (160 k-points) on 32 vCPUs (AMD EPYC), summing to 96 min.", "r²SCAN relaxation in a fixed cell, unconverged, 3 runs (66 atoms, 18 k-points, 60 steps): 32 to 61 min each on 16 vCPUs (AMD EPYC), summing to 2.5 h.", "r²SCAN single point, with its SCF unconverged (66 atoms, 18 k-points, spin-polarised): 25 min on 16 vCPUs (Intel Xeon).", "Together these used 206 vCPU-hours.", "Its runs, timed or not, include those on the perfect crystal."]}}